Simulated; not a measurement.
{"film": "amorphous In–Ga–Sn–Zn oxide (In:Ga:Sn:Zn = 2:1:1:2)", "defect": "one H in an oxygen vacancy", "series": "Single H atoms in oxygen vacancies in amorphous In–Ga–Sn–Zn oxide (In:Ga:Sn:Zn = 2:1:1:2), from site to site", "method": "Plane-wave PAW DFT in our DFT code, at the one k-point (¼, ¼, ¼) and at the film's own fixed lattice. r²SCAN found the structures, with the middle of a smooth cutoff at 330 eV in the searches and then at 540 eV. HSE06, DD-PBE0 and HISS are single points at those structures, at 510 eV. DD-PBE0 has 1/ε∞ = 0.259 of exact exchange, by the film's calculated ε∞, and HISS is a double range-separated hybrid. An even number of electrons was relaxed without spin, and then tested for a lower magnetic state in r²SCAN, but in the hybrids only at saddles with a narrow gap. \"HSE06, relaxed\" is no single point, but has each structure converged again in HSE06. At each charge DFT relaxed starting structures about the site, and for a full shell that stayed there a learned potential proposed more. The lowest form at the site was taken, which needn't be the lowest in the cell. Where hops were searched, it then settled, step by step, into any lower minimum that it reaches with its electrons kept, either over less than 0.2 eV or, if that minimum is no hop away, by a way no higher than its lowest hop. Values are for the settled form unless they say otherwise. Only forms with the H on metal were searched, and a hydroxyl beside trapped electrons may lie lower, as one did by 1.1 eV in r²SCAN in a cell of amorphous SnO₂. Further electrons count as the defect's if a metal within 4.2 Å of the H has a good share of them, so their trap may be a new bond beside it. Some starts at −1 moved metals, an O or the H by 1 to 3 Å to make room for one, and how fast such a form arises is unknown. The learned potential followed up only the first round of those starts, and only where that gave a new or lower form. A hop moves an O or H by over 1.5 Å to another site, or changes what an H is bonded to. It keeps any trapped electrons at every minimum and saddle on its way, and in r²SCAN has a barrier back of at least 0.15 eV. Its barrier is r²SCAN's highest saddle over the start, with no zero-point energy or correction for images. Where it has several, those within 0.1 eV of that one were tested too, and some lower ones, as where its prefactor is large. Its rate adds the waiting time over any of them that lengthens the wait by a quarter or more in some method. An untested one may still be the slowest. A rate is along that one way, and counts no time in any minimum but the start. A hop's end may fall further. A single hop may be undone, so these aren't the activation energies of diffusion. Climbing-image nudged elastic bands (NEBs) ran towards the likeliest neighbouring minima. A saddle was sought at each hump, and any that converged was relaxed down both sides, until saddles, or NEBs with no hump, joined the two ends, or a few rounds had run. The lowest hops found are given, with each sort of end in turn. Rates are from harmonic transition-state theory with quantum modes and no thermal expansion, times Skodje and Truhlar's tunnelling factor for a parabolic barrier. A prefactor is one saddle's rate divided by exp(−barrier/kT), so it includes the zero-point energy, which the barrier leaves out. Every method's rate has r²SCAN's prefactor, in which any other mode within 15 cm⁻¹ of zero counts as 15. The modes are the whole cell's, at the lower cutoff. Structures and charges are r²SCAN's. A metal counts as bonded to O and to H within 2.65 and 2.45 Å for In, 2.35 and 2.2 Å for Ga, 2.6 and 2.35 Å for Sn and 2.5 and 2.25 Å for Zn. A bond to O is broken or made if it passes that by 0.15 Å on both sides. Coordinates are in Å from the O, the vacant site, the H or the middle of two H.", "film's_making": "The film is modelled by 6 cubic and periodic cells of 145 atoms, with no surface and no hydrogen of their own. They're fully oxidised (In at +3, Ga at +3, Sn at +4, Zn at +2), so no cation dopes them, and they have no carriers. A learned potential cooled each from a melt, at 30 K/ps from 1,900 to 700 K, at no pressure. Its cations began mixed at random, and cells so small can't show whether they would separate. 1 more of this film's cells was dropped for beginning to crystallise. r²SCAN relaxed the cells to zero pressure, though a cube keeps a shear stress, mostly of 1 to 2 GPa, and aged them: it put a vacancy (neutral, and +2) or a proton at each O, or a hydride beside each metal atom, relaxed, undid that and relaxed again, and kept forms that were over 0.04 eV lower with no O–O or metal–metal bond. A wider search can still find lower ones. A sputtered or ALD film isn't made so, and its structure may differ.", "known_errors": "A random sample of defects was repeated, across some tens of amorphous oxides of In or Sn with various other cations. At the same structures, 55 r²SCAN barriers differed in VASP by 0.04 eV (root mean square; 5% of their mean). Against the RPA at the same structures, 227 barriers differed by 14% of their mean in r²SCAN, 8% in HSE06, 7% in DD-PBE0 and 18% in HISS (root mean squares). On average r²SCAN's were 7% lower, and HISS's 7% higher. The following tests are of the same methods in amorphous In–Ga–Zn oxides, and not in this film. At 34 sites r²SCAN's search was repeated with twice the effort and another seed. Of their 50 lowest barriers, 37 stayed within 0.05 eV. The rest moved by a median of 24%, and three several-fold, mostly as the defect began in another form. At the full cutoff and with opposite finite differences, 12 hops' r²SCAN prefactors moved by 0.08 of a decade (root mean square; 20%), but the harmonic approximation itself wasn't tested. Converged again in cells eight times as large, in r²SCAN at the lower cutoff, 61 barriers moved by 0.10 eV (root mean square; 12% of their mean), and most where the defect rearranges the film widely. Nine more had saddles whose filled level lay over r²SCAN's conduction edge or within 0.3 eV of it, and at least four of those ionised. Even with their electrons kept at the defect, the nine fell by 25% on average (17% in HSE06 at those structures), and two by over 75%.", "lab_check": "Nothing that this method gives for defects in this film has been checked against measurements. Against six measured amorphous oxides with Sn or Mg, HSE06's gaps were on average 31% too narrow, and HISS's and DD-PBE0's 12 and 15% off (root mean squares). What follows is of the same method in oxides of In, Ga and Zn alone. We found no measured barrier or rate that is known to be this defect's, so these values are unchecked. Models of films' anneals and transistors' drift that were built on like calculations have missed their tests against measurements.", "cell": {"atoms": "In20 Ga10 Sn10 Zn20 O85", "side_Å": 12.07, "film's_density_g/cm³": 6.36}, "site": "cell 1, site 73 (In2GaZn), an O that was chosen at random, apart from its cell's others", "charges": [{"charge": "+1", "start": {"vacant_O_site_in_the_perfect_film": {"its_metals_(and_how_many_O_each_has)": "Ga at 1.88 Å (5 O), Zn at 1.92 Å (4 O), In at 2.12 Å (6 O), In at 2.33 Å (5 O)", "Bader_charge_e": -1.31, "electron's_potential_energy_over_the_mean_at_O_eV": -0.49}, "hydrogen_is": "H on metal", "hydrogen": [{"nearest_O_Å": 2.727, "its_metals": "Zn at 1.74 Å (3 O), Ga at 1.80 Å (4 O), In at 2.11 Å (5 O)", "Bader_charge_e": -0.49}]}, "search": "36 relaxations at neighbouring places, 26 NEBs and 29 saddles", "hops": [{"hop": "from H on metal to a hydroxyl", "saddles_on_the_way": 1, "H_moves_Å": [3.47], "film's_change": {"furthest_move": "O by 0.47 Å", "bonds_made": "1 In–O"}, "saddle": {"its_unstable_mode_moves_most": "H", "hydrogen": [{"nearest_O_Å": 1.435, "next_O_Å": 2.42, "between_those_O_Å": 2.51, "nearest_O's_metals": "Ga at 1.85 Å (4 O), Zn at 2.06 Å (4 O), Sn at 2.18 Å (6 O)", "its_metals": "Zn at 1.88 Å (3 O), In at 2.11 Å (5 O)", "Bader_charge_e": -0.02}], "atoms_within_3.5_Å_of_the_moving_H_xyz": "H 0.00 0.00 0.00; O -1.04 -0.12 0.98; Zn 0.36 0.72 -1.70; In 0.93 -1.86 -0.37; Ga -1.62 1.57 0.50; O 0.64 1.60 1.70; Ga 2.10 1.30 0.41; O -1.04 -2.03 -1.11; O -0.80 2.30 -1.00; O 1.21 -1.63 1.74; Sn 0.18 -0.16 2.77; O -0.92 -0.16 -2.97; O -2.95 1.00 -0.81; Sn -2.58 -0.81 -1.77; Zn -2.82 -0.99 1.55", "imaginary_wavenumber_cm⁻¹": 1300}, "end": {"hydrogen_is": "a hydroxyl", "hydrogen": [{"nearest_O_Å": 0.972, "next_O_Å": 2.06, "between_those_O_Å": 2.65, "nearest_O's_metals": "Zn at 2.16 Å (5 O), Sn at 2.20 Å (6 O), In at 2.24 Å (5 O)", "Bader_charge_e": 0.6}], "trapped_electrons": {"of_the_highest_filled_level": "Zn with 3 O has 16% (and gains 0.48 e), Ga with 4 O has 12% (and gains 0.47 e), In with 5 O has 9% (and gains 0.33 e)", "closest_of_those_metals": "Zn–Ga at 2.58 Å, against 3.15 in the perfect film"}}, "end_over_the_start_eV": {"r²SCAN": -0.63, "HSE06": -0.65, "DD-PBE0": -0.65, "HISS": -0.57, "HSE06, relaxed": -0.68}, "barrier_eV": {"r²SCAN": 1.47, "HSE06": 1.53, "DD-PBE0": 1.55, "HISS": 1.78, "HSE06, relaxed": 1.52}, "barrier's_range_across_methods": {"eV": 0.31, "percent_of_their_mean": 20}, "zero-point_change_eV": -0.07, "rates": {"100 °C": {"prefactor_THz": 470.0, "log10_of_the_rate_per_second": {"r²SCAN": -5.2, "HSE06": -6.0, "DD-PBE0": -6.2, "HISS": -9.4, "HSE06, relaxed": -5.9}, "range_in_decades": 4.1, "H's_rate_over_D's": 3.9}, "250 °C": {"prefactor_THz": 150.0, "log10_of_the_rate_per_second": {"r²SCAN": 0.0, "HSE06": -0.6, "DD-PBE0": -0.7, "HISS": -3.0, "HSE06, relaxed": -0.5}, "range_in_decades": 3.0, "H's_rate_over_D's": 2.1}, "400 °C": {"prefactor_THz": 100.0, "log10_of_the_rate_per_second": {"r²SCAN": 3.0, "HSE06": 2.6, "DD-PBE0": 2.4, "HISS": 0.7, "HSE06, relaxed": 2.6}, "range_in_decades": 2.3, "H's_rate_over_D's": 1.8}}}, {"hop": "from H on metal to a hydroxyl", "saddles_on_the_way": 1, "H_moves_Å": [2.26], "film's_change": {"furthest_move": "O by 0.39 Å", "bonds_broken": "1 In–O"}, "saddle": {"its_unstable_mode_moves_most": "H", "hydrogen": [{"nearest_O_Å": 1.322, "next_O_Å": 2.45, "between_those_O_Å": 2.77, "nearest_O's_metals": "Zn at 1.88 Å (3 O), Sn at 2.10 Å (6 O)", "its_metals": "Ga at 1.88 Å (4 O), Zn at 1.95 Å (3 O)", "Bader_charge_e": -0.04}], "atoms_within_3.5_Å_of_the_moving_H_xyz": "H 0.00 0.00 0.00; O 0.07 0.64 -1.15; Ga 0.34 0.61 1.74; Zn -1.75 0.32 -0.81; O 2.15 0.98 0.64; In 2.32 -0.77 -0.44; In -0.73 -2.27 0.98; O 0.27 2.46 1.40; O 1.63 -2.27 0.92; O -2.43 1.68 0.33; O -0.17 -2.96 -1.18; Ga 2.00 2.44 -0.49; O 1.86 -1.02 -2.41; Sn 0.90 0.77 -3.08; O 1.63 -0.23 2.91; O -1.24 1.01 3.03; O -2.80 -0.77 -1.90", "imaginary_wavenumber_cm⁻¹": 1389}, "end": {"hydrogen_is": "a hydroxyl", "hydrogen": [{"nearest_O_Å": 0.977, "next_O_Å": 1.82, "between_those_O_Å": 2.8, "nearest_O's_metals": "Zn at 1.98 Å (3 O), Sn at 2.11 Å (6 O)", "Bader_charge_e": 0.56}], "trapped_electrons": {"of_the_highest_filled_level": "Zn with 3 O has 14% (and gains 0.41 e), Ga with 4 O has 14% (and gains 0.54 e), In with 5 O has 8% (and gains 0.29 e)", "closest_of_those_metals": "Zn–Ga at 2.65 Å, against 3.15 in the perfect film"}}, "end_over_the_start_eV": {"r²SCAN": 0.11, "HSE06": -0.01, "DD-PBE0": 0.0, "HISS": 0.11, "HSE06, relaxed": -0.03}, "barrier_eV": {"r²SCAN": 1.64, "HSE06": 1.58, "DD-PBE0": 1.59, "HISS": 1.71, "HSE06, relaxed": 1.58}, "barrier's_range_across_methods": {"eV": 0.14, "percent_of_their_mean": 9}, "zero-point_change_eV": -0.04, "rates": {"100 °C": {"prefactor_THz": 660.0, "log10_of_the_rate_per_second": {"r²SCAN": -7.3, "HSE06": -6.5, "DD-PBE0": -6.7, "HISS": -8.3, "HSE06, relaxed": -6.5}, "range_in_decades": 1.9, "H's_rate_over_D's": 5.2}, "250 °C": {"prefactor_THz": 190.0, "log10_of_the_rate_per_second": {"r²SCAN": -1.5, "HSE06": -0.9, "DD-PBE0": -1.1, "HISS": -2.2, "HSE06, relaxed": -0.9}, "range_in_decades": 1.3, "H's_rate_over_D's": 2.3}, "400 °C": {"prefactor_THz": 130.0, "log10_of_the_rate_per_second": {"r²SCAN": 1.8, "HSE06": 2.3, "DD-PBE0": 2.2, "HISS": 1.3, "HSE06, relaxed": 2.3}, "range_in_decades": 1.0, "H's_rate_over_D's": 1.8}}}, {"hop": "from H on metal to a hydroxyl", "saddles_on_the_way": 1, "H_moves_Å": [2.45], "film's_change": {"furthest_move": "O by 0.67 Å", "move_over_0.5_Å": "1 O and 1 Ga", "bonds_broken": "1 Ga–O"}, "saddle": {"its_unstable_mode_moves_most": "H", "hydrogen": [{"nearest_O_Å": 1.478, "its_metals": "Ga at 1.70 Å (3 O), Zn at 2.23 Å (3 O)", "Bader_charge_e": -0.05}], "atoms_within_3.5_Å_of_the_moving_H_xyz": "H 0.00 0.00 0.00; O -0.41 0.75 1.20; Ga 1.62 0.36 -0.35; Zn -0.39 -0.07 -2.20; O -1.92 -1.11 0.68; Ga -2.24 0.64 0.17; O -1.49 1.42 -1.41; O 1.33 2.19 -0.52; Sn -0.67 -1.06 2.33; In 0.18 -2.69 -0.74; O 0.51 -2.47 1.33; O 2.65 -0.43 1.04; In 0.49 2.79 1.33; O 3.11 0.50 -1.46", "imaginary_wavenumber_cm⁻¹": 1316}, "end": {"hydrogen_is": "a hydroxyl", "hydrogen": [{"nearest_O_Å": 0.972, "next_O_Å": 2.06, "between_those_O_Å": 2.8, "nearest_O's_metals": "Sn at 2.21 Å (6 O), In at 2.26 Å (6 O), Ga at 2.34 Å (5 O)", "Bader_charge_e": 0.53}], "trapped_electrons": {"of_the_highest_filled_level": "Ga with 3 O has 14% (and gains 0.70 e), Zn with 3 O has 12% (and gains 0.37 e)", "closest_of_those_metals": "Ga–Zn at 2.54 Å, against 3.15 in the perfect film"}}, "end_over_the_start_eV": {"r²SCAN": 0.39, "HSE06": 0.33, "DD-PBE0": 0.33, "HISS": 0.39, "HSE06, relaxed": 0.32}, "barrier_eV": {"r²SCAN": 1.68, "HSE06": 1.76, "DD-PBE0": 1.78, "HISS": 2.0, "HSE06, relaxed": 1.76}, "barrier's_range_across_methods": {"eV": 0.32, "percent_of_their_mean": 18}, "zero-point_change_eV": -0.05, "rates": {"100 °C": {"prefactor_THz": 100.0, "log10_of_the_rate_per_second": {"r²SCAN": -8.7, "HSE06": -9.7, "DD-PBE0": -10.0, "HISS": -13.0, "HSE06, relaxed": -9.7}, "range_in_decades": 4.3, "H's_rate_over_D's": 3.7}, "250 °C": {"prefactor_THz": 36.0, "log10_of_the_rate_per_second": {"r²SCAN": -2.6, "HSE06": -3.4, "DD-PBE0": -3.6, "HISS": -5.7, "HSE06, relaxed": -3.4}, "range_in_decades": 3.1, "H's_rate_over_D's": 2.0}, "400 °C": {"prefactor_THz": 26.0, "log10_of_the_rate_per_second": {"r²SCAN": 0.8, "HSE06": 0.3, "DD-PBE0": 0.1, "HISS": -1.6, "HSE06, relaxed": 0.3}, "range_in_decades": 2.4, "H's_rate_over_D's": 1.7}}}]}], "note_on_the_runs": "A run of rough relaxations has up to four, with the time of all and the steps of the longest.", "run_times": ["rough r²SCAN relaxations of a search, in our DFT code, 9 runs (145 atoms): 387 to 1,480 s each on 4 vCPUs (AMD EPYC, Intel Xeon).", "rough r²SCAN bands, with their saddles and descents, in our DFT code, 26 runs (145 atoms): 216 to 2,003 s each on 4 vCPUs (AMD EPYC, Intel Xeon).", "r²SCAN saddle search and single point, in our DFT code, 3 runs (145 atoms): 237 to 457 s each on 8 vCPUs (AMD EPYC, Intel Xeon).", "single points in HSE06, DD-PBE0, HISS, with the search for lower states, in our DFT code, 6 runs (145 atoms): 36 to 63 s each on one H100.", "HSE06 saddle search and single point, in our DFT code, 3 runs (145 atoms): 26 to 29 s each on one H100.", "r²SCAN relaxation and single point, in our DFT code, 3 runs (145 atoms): 132 to 199 s each on 8 vCPUs (AMD EPYC).", "HSE06 relaxation and single point, in our DFT code, 3 runs (145 atoms): 22 to 25 s each on one H100.", "the whole cell's rough r²SCAN force constants, by finite differences, in our DFT code, 4 runs (145 atoms): 130 to 133 s each on one H100."]}